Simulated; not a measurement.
{"reaction": "Al(N(CH3)2)3 + Br → Al(CH3NCH2)(N(CH3)2)2 + HBr", "what": "Abstraction in the gas: Br takes H from C.", "about": "One reaction of two uncharged molecules in the gas. The first is a precursor for atomic layer or chemical vapour deposition, a fragment of one or the product of its earlier exchanges, and the other a co-reactant, etchant, by-product or radical that it may meet. Such reactions run where doses overlap, and are only analogues of those on a surface. The reaction was listed by rule, so the same pair may react faster in another way, and its molecules may never have been made. Each is taken as a monomer, though some, such as BH3 and many of Al's, dimerise. Formulas show which atoms are joined, and no multiple bonds.", "method": {"program": "PySCF 2.15.1, in Gaussian basis sets with density fitting. Elements beyond Kr have scalar-relativistic core potentials, and lighter ones no relativity.", "search": "The learned potential OrbMol-v2 searched each molecule's shapes, conformers and spins. It sought the path from random guesses with the bonds half made, and by drawing the free molecules together, and followed each saddle down on both sides. Isomers of one complex are taken to interconvert freely.", "structures": "The lowest few forms of each molecule and the lowest path's saddles were relaxed in ωB97X-D3(BJ), in def2-TZVP with def2-SVP on C and H. So were that path's intermediates, and the reactants' complex and the deepest one where the potential binds them by over 34 kJ/mol, in one whole spin. That functional also gave the harmonic vibrations (by finite differences), the dipoles, the Mayer bond orders and the Hirshfeld charges, whose free atoms are spherical, spin-restricted Hartree–Fock ones.", "energies": "Single points on those structures in def2-TZVPD, with no counterpoise correction. ωB97M-V is the main method, and each molecule has the spin that is lowest in it. Open shells are unrestricted, and so is a singlet saddle, pair's complex or molecule with a partly filled d shell, where ωB97X-D3(BJ) finds that lower. Those states were tested for stability only in that functional, from which the others start. The d⁰ molecules of Cr, Ru and Os were tested too, unless a doubt says otherwise, but are taken as open shells only where all four functionals prefer that by 8 kJ/mol or more, since exact exchange favours it. Other singlet molecules are restricted and untested. r²SCAN has no exact exchange, and usually puts barriers too low. Spin–orbit coupling is left out, but for the levels of free O, OH and halogen atoms, which are from separate first-order PBE0 runs in our DFT code.", "thermal_terms": "Ideal gases at 1 bar, of rigid rotors with unscaled harmonic vibrations, each in one conformer. The entropy of modes under about 100 cm⁻¹ is damped by Grimme's formula. All the methods share these terms.", "rates": "Transition-state theory from the free reactants over each saddle, with Eckart's tunnelling. That is in series with their meeting, as hard spheres 5 Å across, and with the products' parting, by detailed balance with such a meeting (or for a single product, with its falling apart at kT/h). They're forward rates, in the limit of high pressure, with any complex in a steady state. An error of 10 kJ/mol changes one eightfold at 300 °C. The shared entropies' error can be tenfold too, and isn't in the spread."}, "known_errors": ["Against measurements on small molecules, ωB97M-V missed three of our five marks. Its reaction enthalpies are off by 7 kJ/mol on average (8%) in 27 cases with no transition metal, which passed, and by 20 (24%) in 14 with one, which missed. Its 16 rates of abstraction are off threefold on average, which passed. Its 12 other rates are off twentyfold, and their changes between like cases by 106%, which missed. The worst are its only two of transition metals: Ti(NMe2)4 with NH3 is ten million times too slow, for no known reason, and Fe(CO)4 with H2, which changes spin, 20,000 times too fast. Its 20 activation energies are off by 7 kJ/mol (42%), which missed. In that order CCSD(T), which lacks that Ti case, is off by 6%, 16%, elevenfold, eightfold and 21%. Four more cases have no calculated rate. Nearly all the rates are of silanes and germanes, and none is of Mo, W, Ru, Rh or Ir, nor of an exchange between centres, a silylation, an addition to an oxo or a transfer of O.", "In 47 random cases with a rate, most of them small, a separate search from other random starts gave one over ten times higher in 1 (2%), by 300,000 times, and over ten times lower in 2.", "DFT refines only the potential's lowest saddle for a stage, unless that fails. "], "molecules": {"Al(N(CH3)2)3": {"spin": "singlet", "reacting_bonds": ["C–H 1.11 Å, order 0.95"], "charges_e": ["Al +0.58", "C -0.07"], "dipole_D": 0.0, "symmetry_number": 6}, "Br": {"spin": "doublet", "dipole_D": 0.0, "symmetry_number": 1}, "Al(CH3NCH2)(N(CH3)2)2": {"spin": "doublet", "charges_e": ["Al +0.59"], "dipole_D": 1.13, "symmetry_number": 1}, "HBr": {"spin": "singlet", "reacting_bonds": ["Br–H 1.42 Å, order 0.99"], "charges_e": ["Br -0.10"], "dipole_D": 0.95, "symmetry_number": 1}}, "reaction_enthalpy_at_298_K_kJ_mol": {"ωB97M-V": 18.7, "PW6B95-D3(BJ)": 9.9, "PBE0-D3(BJ)": 6.7, "r²SCAN-D4": -4.4, "range": "23.1 kJ/mol, 233% of their mean size", "signs": "differ"}, "of_which_zero_point_kJ_mol": -20.5, "reaction_entropy_at_298_K_J_mol_K": 46.1, "ωB97M-V_reaction_free_energy_at_1_bar_kJ_mol": {"100 °C": 1.3, "200 °C": -3.7, "300 °C": -8.9, "400 °C": -14.2}, "paths": [{"whole_spin": "doublet", "tries": 88, "path": "The lowest found. A lower one may exist.", "stages": [{"no_barrier": "On the potential the free products can fall together into the reactants' complex with no barrier. ωB97X-D3(BJ) single points at 18 places on that approach, from +4 to -241 kJ/mol over those molecules in their lowest spins, show none over 4 kJ/mol, though one between two of them wouldn't show, and that functional and basis tend to bind more than ωB97M-V does."}], "lowest_complexes_found": [{"what": "the reactants' complex", "enthalpy_over_the_free_reactants_at_298_K_kJ_mol": {"ωB97M-V": -184.0, "PW6B95-D3(BJ)": -213.4, "PBE0-D3(BJ)": -219.7, "r²SCAN-D4": -243.4, "range": "59.4 kJ/mol, 28% of their mean size", "signs": "agree"}, "entropy_at_298_K_J_mol_K": -114.4, "parting": ["C–H 1.10 Å, order 0.94"], "forming": ["Br–H 2.94 Å, order 0.00"], "other_bonds_between_the_two": ["Al–Br 2.30 Å, order 1.05"], "charge_on_the_first_reactants_atoms_e": 0.26, "spin_on_them": 1.0}]}], "rates": {"no_saddle": "The methods enter only by the reaction's free energy, so their agreement says nothing of the rate's error.", "°C": [100, 200, 300, 400], "log10_rate_constant_cm3_per_molecule_and_s": {"ωB97M-V": [-9.9, -9.6, -9.5, -9.4], "PW6B95-D3(BJ)": [-9.6, -9.5, -9.4, -9.4], "PBE0-D3(BJ)": [-9.5, -9.5, -9.4, -9.4], "r²SCAN-D4": [-9.5, -9.5, -9.4, -9.4], "range": [0.4, 0.1, 0.1, 0.0]}, "ωB97M-V_log10_chance_per_collision": [-0.4, -0.1, -0.1, 0.0], "ωB97M-V_limited_at_300_°C_by": "the reactants' meeting, so this is only a ceiling, and the need to line up can make the real rate far lower"}, "doubts": ["Some of these results are doubtful; see the notes after them."], "notes_on_the_results": {"doubts": ["At 100 °C and 1 bar a complex's free energy in ωB97M-V is 141 kJ/mol under both the free reactants' and the products'. So once collisions have cooled it the pair can be held there, and the products may come far more slowly than this rate, which counts only free reactants."]}, "run_times": ["search over shapes, conformers and spins, with the learned potential OrbMol-v2, 2 runs (27 to 28 atoms): 93 to 123 s each on 16 vCPUs (AMD EPYC).", "ωB97X-D3(BJ) relaxations and vibrations, and single points in four functionals, in PySCF (28 atoms): 1,302 s on 16 vCPUs (AMD EPYC).", "ωB97X-D3(BJ) relaxations and vibrations, and single points in four functionals, in PySCF, 2 runs (1 to 2 atoms): 7 to 10 s each on 4 vCPUs (AMD EPYC).", "ωB97X-D3(BJ) relaxations and vibrations, and single points in four functionals, in PySCF (27 atoms): 4,614 s on 8 vCPUs (AMD EPYC).", "search over shapes, conformers and spins, with the learned potential OrbMol-v2 (2 atoms): 14 s on 4 vCPUs (AMD EPYC).", "search for a reaction's path, with the learned potential OrbMol-v2 (29 atoms): 1,597 s on 16 vCPUs (AMD EPYC).", "ωB97X-D3(BJ) single points along a path, in PySCF (29 atoms): 1,683 s on 16 vCPUs (AMD EPYC).", "ωB97X-D3(BJ) relaxation of a complex, its vibrations, and single points in four functionals, in PySCF (29 atoms): 6,224 s on 16 vCPUs (Intel Xeon)."]}